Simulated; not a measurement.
{"property": "segregation of a dopant, solute or vacancy to a planar fault", "host": "GaN", "host_structure": "wurtzite", "fault": "inversion domain boundary of the type IDB* on (1 0 -1 0)", "guest": "Sb on a site of Ga, neutral", "series": ["Guests on sites of Ga at the inversion domain boundary of the type IDB* on (1 0 -1 0) in wurtzite GaN"], "definition": "A segregation energy is that of the cell with the guest at a site, less that with it at the reference, 7.4 Å from the fault's middle. A negative one means that the fault binds the guest. The two elements change places across the boundary, and one side is shifted by c/2, so that as built no like atoms bond. The record is for this charge alone, which needn't be the stable one.", "method": "r²SCAN, with plane waves and PAW, in a fixed periodic cell of 720 sites, in which the faults lie 17 Å apart and the guest 15.6 Å from its images. The learned potential PET-MAD, which knows no charge, relaxed 24 starts, with the guest or its neighbours pushed off each site. r²SCAN relaxed every atom, from each ideal site, and from six pushes of the guest or a neighbour, shaken and without symmetry. The plane waves faded out smoothly about a cutoff of 510 eV, with Gaussian smearing of 0.01 eV, and energies are taken to zero width. The k-mesh was 2×2×1, shifted off Γ. The DFT code's search for lower electronic states ran on each final structure, and included magnetic ones. HSE06 and PBEsol repeated the main sites as single points on r²SCAN's structures, at 480 and 480 eV. The structures were scaled by 1.000 for PBEsol, which brings the pure host to that functional's own volume. There is no spin–orbit coupling, and no vibration or temperature. Neighbours are listed out to 2.37 Å, or to 1.22 times the nearest one's distance if that is more. Each site was also relaxed with each of its four neighbours pushed away in turn.", "known_errors": "No segregation energy has been checked against a measurement. Wider or longer cells moved ten guests' energies by 0.003 eV (3%) on average, and at most by 0.019. A search with about three times the starts, and harder shakes, changed one of 32 cases drawn at random by over 0.01 eV: an interstitial H, by 0.08. None of those guests had a lone pair.", "doubts": ["Some of these results are doubtful; see the notes after them."], "segregation_energy_on_the_site_nearest_the_fault's_middle_eV": {"r2SCAN": -0.521, "HSE06": -0.501, "PBEsol": -0.539}, "sites": [{"height_ang": -0.98, "segregation_energy_eV": {"r2SCAN": -0.521, "HSE06": -0.501, "PBEsol": -0.539}, "r2SCAN": {"without_the_guest": {"neighbours_ang": "2 N at 1.928, 1 N at 1.948, 1 N at 1.982", "bader_charge_e": 1.67}, "neighbours_ang": "2 N at 2.151, 1 N at 2.175, 1 N at 2.234", "move_off_the_site_ang": 0.4, "bader_charge_e": 1.6, "gap_on_a_mesh_that_misses_the_band_edges_eV": 1.2}}, {"height_ang": -1.85, "segregation_energy_eV": {"r2SCAN": 0.099, "HSE06": 0.103, "PBEsol": 0.108}, "r2SCAN": {"without_the_guest": {"neighbours_ang": "2 N at 1.925, 1 N at 1.945, 1 N at 1.955", "bader_charge_e": 1.68}, "neighbours_ang": "2 N at 2.072, 1 N at 2.111", "move_off_the_site_ang": 0.12, "bader_charge_e": 1.57, "gap_on_a_mesh_that_misses_the_band_edges_eV": 1.44}}, {"height_ang": -3.71, "r2SCAN": {"without_the_guest": {"neighbours_ang": "2 N at 1.944, 2 N at 1.952", "bader_charge_e": 1.67}, "neighbours_ang": "2 N at 2.111, 1 N at 2.118", "move_off_the_site_ang": 0.13, "bader_charge_e": 1.56, "gap_on_a_mesh_that_misses_the_band_edges_eV": 1.27}}, {"height_ang": -4.61, "segregation_energy_eV": {"r2SCAN": -0.009}, "r2SCAN": {"without_the_guest": {"neighbours_ang": "3 N at 1.945, 1 N at 1.955", "bader_charge_e": 1.67}, "neighbours_ang": "2 N at 2.096, 1 N at 2.101", "move_off_the_site_ang": 0.1, "bader_charge_e": 1.55, "gap_on_a_mesh_that_misses_the_band_edges_eV": 1.44}}, {"height_ang": -6.46, "segregation_energy_eV": {"r2SCAN": 0.003}, "r2SCAN": {"without_the_guest": {"neighbours_ang": "3 N at 1.946, 1 N at 1.953", "bader_charge_e": 1.67}, "neighbours_ang": "3 N at 2.099", "move_off_the_site_ang": 0.09, "bader_charge_e": 1.55, "gap_on_a_mesh_that_misses_the_band_edges_eV": 1.46}}, {"height_ang": -7.37, "role": "the reference", "stands_at_eV": 0.0, "r2SCAN": {"without_the_guest": {"neighbours_ang": "3 N at 1.945, 1 N at 1.954", "bader_charge_e": 1.67}, "neighbours_ang": "3 N at 2.099", "move_off_the_site_ang": 0.09, "bader_charge_e": 1.55, "gap_on_a_mesh_that_misses_the_band_edges_eV": 1.45}}], "relaxation_volume_at_the_reference_from_the_cell's_pressure_r2SCAN_ang3": 11.7, "clean_fault_r2SCAN": {"energy_mJ_per_m2": 323, "expansion_along_the_normal_ang": 0.044, "volume_for_each_site_ang3": 11.41}, "perfect_crystal_r2SCAN": {"space_group": "P6_3mc (186)", "unstrained_cell_to_which_the_indices_refer": {"a_ang": 3.184, "b_ang": 3.184, "c_ang": 5.184, "alpha": 90.0, "beta": 90.0, "gamma": 120.0}, "bulk_modulus_at_fixed_shape_and_sites_GPa": 197, "unstrained_gap_eV": 2.37}, "structures_r2SCAN": {"about": "The atoms are those nearest the guest, in Å from it, with z along the fault's normal.", "cell_ang": [[0.0, 15.553, 0.0], [-15.918, 0.0, 0.0], [0.0, 0.0, 33.174]], "at_a_height_of_-0.98_ang": ["Sb 0.000 0.000 0.000", "N -1.728 0.330 -1.238", "N 1.728 0.330 -1.238", "N 0.000 -2.168 -0.170", "N 0.000 -0.497 2.178", "N 0.000 2.945 -0.299", "Ga 0.000 -2.346 1.825", "Ga -1.623 2.297 -1.156", "Ga 1.623 2.297 -1.156", "Ga -1.616 0.336 2.715", "Ga 1.616 0.336 2.715", "Ga 3.234 -0.319 -0.232", "Ga -3.234 -0.319 -0.232", "Ga 0.000 2.921 1.676", "Ga -1.614 -0.345 -3.029", "Ga 1.614 -0.345 -3.029", "Ga -1.585 -2.875 -1.097", "Ga 1.585 -2.875 -1.097"], "at_the_reference": ["Sb 0.000 0.000 0.000", "N 1.662 0.847 0.961", "N -1.662 0.847 0.961", "N 0.000 0.847 -1.922", "N 0.000 -2.669 -0.001", "Ga 3.214 0.099 0.001", "Ga -3.214 0.099 0.001", "Ga 1.607 0.098 -2.785", "Ga -1.607 0.098 -2.785", "Ga 1.608 0.100 2.788", "Ga -1.608 0.100 2.788", "Ga 1.636 -2.622 0.943", "Ga -1.636 -2.622 0.943", "Ga 0.000 -2.621 -1.891", "Ga 1.610 2.786 0.929", "Ga -1.610 2.786 0.929", "Ga 0.000 2.787 -1.862", "N 0.000 3.362 -0.001"]}, "notes_on_the_results": {"doubts": ["The guest or a neighbour lies off its site at the reference, and that form feels its images."]}, "run_times": ["r²SCAN relaxation of the perfect crystal, in the DFT code (4 atoms): 12 s on 8 vCPUs (AMD EPYC).", "a search of a boundary's structures on the learned potential PET-MAD (48 atoms): 48 s on 16 vCPUs (AMD EPYC).", "r²SCAN relaxation of a fault, with single points of it and of the perfect crystal, in the DFT code (48 atoms): 442 s on 16 vCPUs (AMD EPYC).", "a search of a guest's sites and forms on the learned potential PET-MAD (720 atoms): 351 s on 32 vCPUs (AMD EPYC).", "r²SCAN runs of the wide cell without a guest, in the DFT code, 2 runs (720 atoms): 9 to 48 s each on one H100.", "r²SCAN relaxation and single point of a guest at one site, in the DFT code, 66 runs (720 atoms): 85 to 232 s each on one H100.", "HSE06 single points on r²SCAN's structures, in the DFT code (720 atoms): 482 s on one H100.", "PBEsol search for the perfect crystal's volume, in the DFT code (4 atoms): 4 s on 8 vCPUs (AMD EPYC).", "PBEsol single points on r²SCAN's structures, in the DFT code, 3 runs (720 atoms): 31 to 32 s each on one H100."]}